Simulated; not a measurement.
{"formula": "BaPd2Au", "space_group": "R-3m", "property": "plasma frequency and Fermi velocity", "method": {"name": "r²SCAN", "program": "The DFT code and BoltzTraP2 26.3.1", "known_error": "In our tests on 28 metals, its plasma frequencies missed the measured ones by 13% in the median and were mostly too high, most of all in the magnets Fe and FeSn, at 1.7 and 2.6 times the measured."}, "notes": ["BoltzTraP2 interpolated the bands from 264 irreducible k-points. The sums over the Fermi surface are at 300 K, without spin–orbit coupling. The plasma frequency is Drude's, unscreened. All electrons are taken to have one mean free path λ, which isn't calculated. Correlations that make electrons heavier are left out."], "values": {"plasma_frequency_eV": 2.61, "rms_fermi_velocity_1e5_m_per_s": 4.59, "resistivity_times_mean_free_path_1e-16_ohm_m2": 35.0, "lowest_plasma_frequency_eV": 2.42, "highest_plasma_frequency_eV": 2.96, "resistivity_times_mean_free_path_along_best_axis_1e-16_ohm_m2": 28.7, "resistivity_times_mean_free_path_along_worst_axis_1e-16_ohm_m2": 39.3}, "structure": {"cell": {"a": 5.714, "c": 27.1}, "sites": [["Ba", "3a", 0, 0, 0], ["Ba", "6c", 0, 0, 0.1371], ["Pd", "18h", 0.166, 0.834, 0.2506], ["Au", "3b", 0, 0, 0.5], ["Au", "6c", 0, 0, 0.3327]], "relaxed_in": "r²SCAN", "starting_structure": "a guess, made by putting other elements into another crystal's structure, and relaxing or resizing it with learned potentials"}, "ground_state": {"method": "r²SCAN", "program": "dft", "energy_above_hull_meV_per_atom": 0, "magnetic_order": "none"}, "notes_on_the_results": {"notes": ["The plasma frequency is 2.42 eV in the ab plane and 2.96 along c, with a root mean square of 2.61. On their own k-mesh, these sums have 0.26 states per eV and atom at the Fermi level.", "The resistivity times λ is 39.3 × 10⁻¹⁶ Ω m² in the ab plane and 28.7 along c, with a harmonic mean of 35.0."]}, "run_times": {"this_property": ["r²SCAN single point with band energies (12 atoms, 196 k-points, bands at 40 k-points): 26 s on 4 vCPUs (AMD EPYC).", "r²SCAN single point with band energies, 4 runs (12 atoms, 196 k-points): from 16 s (bands at 98 k-points) to 38 s (bands at 320 k-points) on 16 vCPUs (AMD EPYC), summing to 1.8 min.", "BoltzTraP2, band interpolation and Boltzmann transport, 3 runs (12 atoms): from 2 s (5 bands, 40 irreducible k-points) to 3 s (6 bands, 264 irreducible k-points) on 4 vCPUs (AMD EPYC), summing to 7 s.", "Together these used 31 vCPU-minutes."]}}